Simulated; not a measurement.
{"material": "amorphous Al₅₄Sr₂₉Si₁₇ oxide", "family": "silicate, aluminate and oxynitride glasses", "design": {"Al": 54, "Mg": 0, "Sr": 29, "La": 0, "Y": 0, "Sc": 0, "Ta": 0, "Ti": 0, "nitrogen": 0}, "nominal_atomic_percent": {"Al": 22.13, "Sr": 11.88, "Si": 6.97, "O": 59.02}, "method": "One small cell of this glass, which a learned potential quenched from the melt. r²SCAN in the DFT code relaxed the atoms without spin, in a cell whose volume the potential had set, and HSE06 was run on the result. A gap lies between a cell's highest filled and lowest empty levels at Γ, so tail and defect states count. The formation energy is from the elements' crystals and O₂ and N₂ molecules, with no correction. The quench is many orders of magnitude faster than any real melt's, and the glass has no hydrogen or pores, so a deposited film may be denser or lighter. This composition may crystallise or unmix when it is really melted.", "check_against_measurements": "None of these values has been checked against measurements.", "atoms_in_the_cell": {"Al": 18, "O": 47, "Si": 5, "Sr": 10}, "shows_crystalline_order": false, "formation_energy_ev_per_atom": -3.175, "r2scan_gap_ev": 4.297, "hse06_gap_ev": 5.358, "relaxation": {"converged": true, "steps": 5, "energy_change_ev": -0.056, "largest_force_left_ev_per_angstrom": 0.044}, "structure_from_the_learned_potential": {"cubic_cell_side_angstrom": 10.419, "positions_angstrom": {"Al": [[6.001, 3.928, 0.183], [3.969, 2.29, 8.563], [0.822, 7.056, 3.326], [5.877, 8.739, 5.812], [1.155, 3.784, 3.571], [3.185, 0.553, 6.108], [9.243, 2.813, 4.14], [3.418, 3.903, 5.87], [7.301, 0.89, 10.306], [9.23, 3.084, 0.915], [6.014, 10.01, 8.614], [3.528, 4.392, 2.544], [1.213, 6.231, 5.911], [3.517, 8.261, 4.74], [1.817, 3.59, 0.209], [8.074, 8.021, 3.488], [7.703, 6.006, 0.639], [5.255, 1.948, 1.986]], "O": [[2.678, 0.687, 4.385], [2.027, 3.64, 1.952], [0.119, 3.495, 10.208], [9.826, 8.106, 3.389], [0.47, 2.606, 4.695], [4.872, 7.286, 5.203], [1.058, 7.598, 7.304], [6.037, 5.777, 0.012], [9.825, 9.668, 6.86], [3.585, 6.087, 2.117], [3.009, 3.91, 4.15], [6.171, 1.578, 3.382], [2.302, 5.309, 10.286], [5.103, 4.244, 6.033], [7.846, 4.191, 0.637], [5.167, 3.525, 9.004], [7.409, 9.598, 2.946], [6.555, 10.392, 5.405], [2.425, 5.164, 6.626], [8.9, 1.367, 0.436], [3.723, 9.009, 3.143], [8.568, 1.201, 4.248], [6.14, 8.588, 7.591], [3.343, 7.794, 0.078], [0.779, 5.482, 4.108], [6.425, 9.744, 10.351], [9.751, 3.393, 2.563], [2.599, 2.365, 9.651], [0.639, 9.499, 9.203], [7.394, 7.833, 5.083], [3.469, 2.243, 6.752], [3.882, 0.882, 1.883], [9.991, 5.651, 6.534], [8.853, 6.906, 10.086], [1.511, 10.175, 2.158], [7.496, 6.827, 2.272], [1.856, 7.626, 4.726], [4.553, 0.602, 8.5], [4.961, 3.707, 1.834], [4.128, 9.511, 5.875], [1.833, 10.331, 7.027], [8.282, 3.98, 5.049], [7.425, 5.55, 6.952], [8.877, 3.361, 7.501], [1.213, 7.058, 1.601], [6.214, 2.078, 0.536], [7.368, 0.798, 8.513]], "Si": [[7.143, 0.44, 3.971], [8.7, 4.63, 6.536], [2.624, 6.596, 0.869], [0.785, 9.19, 7.594], [2.927, 0.021, 2.903]], "Sr": [[0.233, 5.687, 8.973], [5.398, 8.061, 1.438], [5.07, 5.887, 7.941], [6.369, 5.543, 4.517], [9.927, 1.478, 8.465], [0.263, 10.394, 4.612], [2.792, 10.213, 10.169], [6.578, 2.391, 6.742], [9.915, 8.955, 0.908], [8.424, 7.744, 7.397]]}}, "structure_relaxed_by_dft": {"cubic_cell_side_angstrom": 10.419, "positions_angstrom": {"Al": [[6.001, 3.926, 0.164], [3.983, 2.278, 8.564], [0.825, 7.051, 3.336], [5.868, 8.736, 5.798], [1.15, 3.775, 3.58], [3.181, 0.552, 6.11], [9.245, 2.828, 4.157], [3.423, 3.9, 5.876], [7.29, 0.885, 10.296], [9.228, 3.073, 0.923], [6.024, 10.013, 8.593], [3.515, 4.373, 2.551], [1.219, 6.236, 5.933], [3.513, 8.26, 4.743], [1.822, 3.589, 0.21], [8.083, 8.025, 3.482], [7.707, 6.008, 0.625], [5.243, 1.944, 1.971]], "O": [[2.657, 0.682, 4.385], [2.013, 3.628, 1.955], [0.123, 3.492, 10.221], [9.834, 8.116, 3.386], [0.461, 2.624, 4.728], [4.874, 7.285, 5.18], [1.061, 7.602, 7.324], [6.04, 5.777, 10.418], [9.831, 9.664, 6.86], [3.582, 6.071, 2.133], [3.002, 3.889, 4.159], [6.177, 1.58, 3.358], [2.304, 5.312, 10.298], [5.104, 4.249, 6.027], [7.844, 4.18, 0.629], [5.176, 3.528, 8.972], [7.447, 9.616, 2.95], [6.536, 10.39, 5.39], [2.418, 5.144, 6.631], [8.881, 1.367, 0.429], [3.724, 9.016, 3.148], [8.555, 1.225, 4.294], [6.144, 8.59, 7.578], [3.33, 7.811, 0.119], [0.774, 5.473, 4.11], [6.434, 9.727, 10.327], [9.752, 3.378, 2.573], [2.616, 2.367, 9.658], [0.63, 9.506, 9.204], [7.397, 7.832, 5.07], [3.479, 2.243, 6.757], [3.861, 0.883, 1.884], [9.981, 5.682, 6.53], [8.878, 6.89, 10.079], [1.501, 10.166, 2.169], [7.493, 6.845, 2.255], [1.849, 7.629, 4.741], [4.558, 0.592, 8.522], [4.947, 3.703, 1.82], [4.122, 9.509, 5.881], [1.832, 10.337, 7.039], [8.284, 4.005, 5.051], [7.422, 5.535, 6.976], [8.917, 3.385, 7.495], [1.214, 7.054, 1.609], [6.183, 2.064, 0.507], [7.365, 0.819, 8.504]], "Si": [[7.147, 0.45, 3.972], [8.705, 4.651, 6.533], [2.627, 6.592, 0.889], [0.786, 9.196, 7.596], [2.915, 0.017, 2.911]], "Sr": [[0.233, 5.667, 8.973], [5.399, 8.066, 1.436], [5.098, 5.881, 7.935], [6.369, 5.542, 4.502], [9.922, 1.48, 8.448], [0.252, 10.394, 4.602], [2.778, 10.214, 10.174], [6.606, 2.431, 6.733], [9.936, 8.916, 0.901], [8.428, 7.741, 7.377]]}}, "run_times": ["a learned potential's quench at 7 K/ps in LAMMPS, 4 melts to a run, 4 runs (398 to 400 atoms): 3,907 to 4,513 s each on 4 vCPUs (AMD EPYC).", "a learned potential's quench of 6 small cells in LAMMPS (81 atoms): 261 s on 4 vCPUs (AMD EPYC).", "r²SCAN relaxation, 6 runs (80 to 83 atoms): 29 to 86 s each on 16 vCPUs (AMD EPYC).", "r²SCAN single point, 6 runs (80 to 83 atoms): 8 to 12 s each on 16 vCPUs (AMD EPYC).", "HSE06 single point, 6 runs (80 to 83 atoms): 12 to 45 s each on 16 vCPUs (AMD EPYC, Intel Xeon)."]}